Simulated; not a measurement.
{"formula": "Sr2Ag6Zn3", "space_group": "R-3c", "property": "Bader charges", "method": {"name": "r²SCAN, with Bader's analysis of the density", "program": "our DFT code", "known_error": "In our tests on over 100 crystals, our DFT code's and VASP's mean charges of an element differed by 0.01 e in the median, and by about 0.3 e at most, in perchlorates, where our DFT code's match a calculation with all the electrons."}, "notes": ["A Bader charge is not an oxidation state: in a salt it's usually smaller, and in an alloy it also counts how the atoms share the space.", "Our own script averages the atoms' charges, and gives any maximum of the density on a bond between two like atoms of a non-metal or metalloid to those atoms.", "Electrons between the atoms, as in an electride, count as an atom's unless the density has a maximum there."], "values": {"mean_charges_e": {"Sr": 1.41, "Ag": -0.51, "Zn": 0.08}, "mean_basin_volumes_Å3": {"Sr": 19.4, "Ag": 23.7, "Zn": 16.1}}, "structure": {"cell": {"a": 8.505, "c": 21.976}, "sites": [["Sr", "12c", 0, 0, 0.0929], ["Ag", "36f", 0.0142, 0.3691, 0.3489], ["Zn", "18e", 0.1833, 0, 0.25]], "relaxed_in": "r²SCAN", "starting_structure": "a guess, made by putting other elements into another crystal's structure, and relaxing or resizing it with learned potentials"}, "ground_state": {"method": "r²SCAN", "program": "our DFT code", "energy_above_hull_meV_per_atom": 0, "magnetic_order": "none"}, "run_times": {"this_property": ["Our DFT code, r²SCAN single point with Bader charges (22 atoms, 6×6×6 k-mesh): 32 s on 16 vCPUs (Intel Xeon)."]}}